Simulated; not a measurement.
{"series": "Core-level shifts of Nb in bulk 2H-WS₂", "what_changes": "its site, its partner and the charge", "about": "These values are gathered from the members' own records, and the series may have further members that aren't given here. A pair of members is compared in the methods that have both. The methods disagree on it if two put it in opposite orders, each by more than any stated margin, and it's otherwise too close to tell if one is within that margin. Signs are counted likewise. A percentage is null where the mean size is within the margin. Agreement between methods doesn't show that they're right.", "quantities": [{"quantity": "its Nb 3d shift, against the line of Nb_W(-1) in the same crystal, in eV", "methods_and_checks": ["Each is a ΔSCF shift in VASP, with a whole core hole, on r²SCAN's structure in a cell of 120 sites, and is positive for a higher binding energy. A small v is a vacancy. This method missed its lab check: r²SCAN's shifts of hosts' atoms were a mean 56% off those measured for the same bonds at surfaces, at interfaces and in films, mostly too large at charged defects and too small at neutral ones, and its shifts of guests were 89% off. That of Si–H in silicon had the wrong sign, and no metal's line was checked."], "members": [{"member": "Cl_S–Nb_W(0)", "note": "The Nb has 5 S at 2.43 to 2.44 Å and 1 Cl at 2.50 Å.", "r²SCAN": 0.7, "HSE06": 0.72, "PBEsol": 0.67}, {"member": "N_S–Nb_W(0)", "note": "The Nb has 1 N at 2.03 Å and 5 S at 2.45 to 2.48 Å.", "r²SCAN": 0.45, "HSE06": 0.53, "PBEsol": 0.42}, {"member": "Nb_W–H_i(0)", "note": "The Nb has 1 H at 1.90 Å and 6 S at 2.43 to 2.47 Å.", "r²SCAN": 0.81, "HSE06": 0.83, "PBEsol": 0.77}, {"member": "Nb_W–v_S(-1)", "note": "The Nb has 5 S at 2.42 to 2.44 Å and 2 W at 3.05 Å.", "r²SCAN": 0.05, "HSE06": 0.07, "PBEsol": 0.04}, {"member": "Nb_W–v_W(-1)", "note": "The Nb has 6 S at 2.40 to 2.47 Å and 1 W at 3.04 Å. With the hole the lowest empty level lies only 0.18 eV in PBEsol above the highest filled one, at this k-point. So some charge may have fallen towards that hole, or another final state may lie close by, and this shift is less sure.", "r²SCAN": 0.37, "HSE06": 0.41, "PBEsol": 0.33}], "agreement": {"margin": 0.1, "all methods": {"on_each_member's_sign": {"agree": 4, "disagree": 0, "too_close_to_tell": 1}, "on_each_pair's_order": {"agree": 8, "disagree": 0, "too_close_to_tell": 2}}, "HSE06 against r²SCAN": {"on_each_member's_sign": {"agree": 4, "disagree": 0, "too_close_to_tell": 1}, "on_each_pair's_order": {"agree": 9, "disagree": 0, "too_close_to_tell": 1}, "mean_difference": 0.036, "mean_absolute_difference_as_percent_of_the_mean_size": 7.6, "mean_absolute_difference_in_changes_between_members_as_percent_of_their_mean_size": 7.6}, "PBEsol against r²SCAN": {"on_each_member's_sign": {"agree": 4, "disagree": 0, "too_close_to_tell": 1}, "on_each_pair's_order": {"agree": 8, "disagree": 0, "too_close_to_tell": 2}, "mean_difference": -0.03, "mean_absolute_difference_as_percent_of_the_mean_size": 6.3, "mean_absolute_difference_in_changes_between_members_as_percent_of_their_mean_size": 3.8}}}]}